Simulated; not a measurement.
{"property": "segregation of a dopant, solute or vacancy to a planar fault", "host": "RuAl", "host_structure": "B2", "fault": "antiphase boundary on (1 1 2), with a shift of 1/2[1 1 -1]", "guest": "Pd on a site of Ru", "series": ["Guests on sites of Ru at the antiphase boundary on (1 1 2), with a shift of 1/2[1 1 -1] in B2 RuAl"], "definition": "A segregation energy is that of the cell with the guest at a site, less that with it at the reference, 11.6 Å from the fault's middle. A negative one means that the fault binds the guest. As the clean fault relaxed, its two sides moved 0.5 Å sideways from the ideal structure's.", "method": "r²SCAN, with plane waves and PAW, in a fixed periodic cell of 160 sites, in which the faults lie 24 Å apart and the guest 8.4 Å from its images. The learned potential PET-MAD, which knows no charge, relaxed 15 starts, with the guest or its neighbours pushed off each site. r²SCAN relaxed every atom, from each ideal site, keeping each start's symmetry. The plane waves faded out smoothly about a cutoff of 450 eV, with Gaussian smearing of 0.2 eV, and energies are taken to zero width. It was relaxed on 3×3×1 k-points, and its energy is on 9×7×2. The DFT code's search for lower electronic states ran on each final structure, on the coarser mesh, and included magnetic ones. PBEsol and RPBE repeated the main sites as single points on r²SCAN's structures, at 360 and 360 eV. The structures were scaled by 0.998 for PBEsol and 1.013 for RPBE, which brings the pure host to that functional's own volume. There is no spin–orbit coupling, and no vibration or temperature. Neighbours are listed out to 3.15 Å, or to 1.22 times the nearest one's distance if that is more.", "known_errors": "These segregation energies haven't been checked against measurements. Wider or longer cells, or denser k-meshes, moved the energies of ten substitutional solutes in nonmagnetic elemental metals by 0.005 eV (5%) on average, and at most by 0.02. Larger cells weren't tried in compounds. A search with three times the starts and no symmetry changed one of 13 cases drawn at random, none of them an interstitial, by over 0.01 eV. That was Ni in TiN, by 0.06, which can leave its site in several directions. A metal's expansion is an estimate, corrected by the finer mesh's stress and a guessed stiffness, and can differ by 0.05 Å from its relaxed structure's.", "segregation_energy_on_the_site_nearest_the_fault's_middle_eV": {"r2SCAN": 0.819, "PBEsol": 0.775, "RPBE": 0.752}, "agreement": "The methods agree on the sign. They span 0.067, or 9% of their mean size.", "lowest_site_near_the_fault": {"height_ang": -3.02, "segregation_energy_eV": {"r2SCAN": 0.355, "PBEsol": 0.315, "RPBE": 0.314}}, "sites": [{"height_ang": -0.59, "segregation_energy_eV": {"r2SCAN": 0.819, "PBEsol": 0.775, "RPBE": 0.752}, "r2SCAN": {"without_the_guest": {"neighbours_ang": "2 Ru at 2.499, 1 Al at 2.580, 1 Al at 2.591, 1 Al at 2.643, 2 Al at 2.650, 1 Ru at 2.697, 2 Ru at 2.894, 1 Al at 2.903, 1 Ru at 2.975", "bader_charge_e": -1.26}, "neighbours_ang": "1 Al at 2.559, 1 Al at 2.566, 2 Al at 2.572, 1 Al at 2.595, 2 Ru at 2.656, 1 Ru at 2.784, 2 Ru at 2.879, 1 Ru at 2.893, 1 Al at 3.083", "move_off_the_site_ang": 0.16, "bader_charge_e": -1.38, "segregation_on_the_coarser_mesh_eV": 0.825}}, {"height_ang": -1.69, "segregation_energy_eV": {"r2SCAN": 0.616, "PBEsol": 0.557, "RPBE": 0.53}, "r2SCAN": {"without_the_guest": {"neighbours_ang": "2 Al at 2.511, 1 Al at 2.589, 1 Al at 2.594, 2 Al at 2.648, 1 Ru at 2.697, 1 Al at 2.722, 1 Al at 2.814, 2 Ru at 2.894, 1 Ru at 3.060, 2 Ru at 3.076", "bader_charge_e": -2.3}, "neighbours_ang": "2 Al at 2.557, 1 Al at 2.621, 1 Al at 2.644, 2 Al at 2.678, 1 Al at 2.702, 1 Ru at 2.777, 2 Ru at 2.922, 1 Al at 2.932, 3 Ru at 2.997", "move_off_the_site_ang": 0.09, "bader_charge_e": -1.66, "segregation_on_the_coarser_mesh_eV": 0.604}}, {"height_ang": -3.02, "segregation_energy_eV": {"r2SCAN": 0.355, "PBEsol": 0.315, "RPBE": 0.314}, "r2SCAN": {"without_the_guest": {"neighbours_ang": "1 Al at 2.486, 2 Al at 2.516, 1 Al at 2.580, 3 Al at 2.590, 1 Al at 2.602, 1 Ru at 2.975, 2 Ru at 2.997, 1 Ru at 3.002, 2 Ru at 3.076", "bader_charge_e": -2.39}, "neighbours_ang": "1 Al at 2.559, 2 Al at 2.575, 1 Al at 2.613, 2 Al at 2.638, 1 Al at 2.654, 1 Al at 2.665, 1 Ru at 2.953, 3 Ru at 2.967, 2 Ru at 3.040", "move_off_the_site_ang": 0.03, "bader_charge_e": -1.7, "segregation_on_the_coarser_mesh_eV": 0.348}}, {"height_ang": -10.35, "segregation_energy_eV": {"r2SCAN": 0.001}, "r2SCAN": {"without_the_guest": {"neighbours_ang": "8 Al at 2.583, 6 Ru at 2.983", "bader_charge_e": -2.12}, "neighbours_ang": "2 Al at 2.627, 6 Al at 2.633, 6 Ru at 2.961", "move_off_the_site_ang": 0.0, "bader_charge_e": -1.58, "segregation_on_the_coarser_mesh_eV": 0.006}}, {"height_ang": -11.57, "role": "the reference", "stands_at_eV": 0.0, "r2SCAN": {"without_the_guest": {"neighbours_ang": "8 Al at 2.583, 6 Ru at 2.983", "bader_charge_e": -2.12}, "neighbours_ang": "2 Al at 2.627, 6 Al at 2.633, 6 Ru at 2.962", "move_off_the_site_ang": 0.0, "bader_charge_e": -1.58}}], "relaxation_volume_at_the_reference_from_the_cell's_pressure_r2SCAN_ang3": 1.1, "clean_fault_r2SCAN": {"energy_mJ_per_m2": 942, "expansion_along_the_normal_ang": 0.1, "volume_for_each_site_ang3": 13.33}, "perfect_crystal_r2SCAN": {"space_group": "Pm-3m (221)", "unstrained_cell_to_which_the_indices_refer": {"a_ang": 2.983, "b_ang": 2.983, "c_ang": 2.983, "alpha": 90.0, "beta": 90.0, "gamma": 90.0}, "bulk_modulus_at_fixed_shape_and_sites_GPa": 220}, "structures_r2SCAN": {"about": "The atoms are those nearest the guest, in Å from it, with z along the fault's normal.", "cell_ang": [[8.438, 0.0, 0.0], [0.0, 10.334, 0.0], [0.0, -1.344, 24.459]], "at_a_height_of_-0.59_ang": ["Pd 0.000 0.000 0.000", "Al 0.000 0.909 -2.392", "Al 0.000 2.565 0.070", "Al 2.100 -0.915 -1.169", "Al -2.100 -0.915 -1.169", "Al 0.000 -2.595 0.047", "Ru 2.153 0.519 1.465", "Ru -2.153 0.519 1.465", "Ru 0.000 -1.174 2.525", "Ru 2.134 1.677 -0.958", "Ru -2.134 1.677 -0.958", "Ru 0.000 -1.721 -2.325", "Al 0.000 1.390 2.752", "Al 2.110 -2.080 1.534", "Al -2.110 -2.080 1.534", "Al 2.110 3.075 1.549", "Al -2.110 3.075 1.549", "Ru 2.110 0.039 -3.535", "Ru -2.110 0.039 -3.535", "Ru 0.000 3.467 -2.266", "Ru 2.109 -3.485 -0.961", "Ru -2.109 -3.485 -0.961", "Ru 4.219 -0.011 0.119", "Al 2.108 -0.394 3.934", "Al -2.108 -0.394 3.934", "Al 0.000 -3.765 2.741", "Ru 0.000 3.981 2.555"], "at_the_reference": ["Pd 0.000 0.000 0.000", "Al 0.000 2.626 -0.001", "Al 0.000 -2.627 -0.001", "Al -2.150 0.879 1.238", "Al -2.150 -0.876 -1.241", "Al 2.150 0.879 1.238", "Al 2.150 -0.876 -1.241", "Al 0.000 -0.878 2.486", "Al 0.000 0.879 -2.485", "Ru -2.093 -1.709 1.210", "Ru 2.093 -1.709 1.210", "Ru -2.093 1.711 -1.211", "Ru 2.093 1.711 -1.211", "Ru 0.000 -1.709 -2.420", "Ru 0.000 1.710 2.420", "Ru 4.219 -0.001 0.001", "Ru -2.112 0.003 3.655", "Ru 2.112 0.003 3.655", "Ru -2.112 -3.447 -1.220", "Ru 2.112 -3.447 -1.220", "Ru 0.000 -3.448 2.438", "Ru -2.112 0.001 -3.658", "Ru -2.112 3.449 1.218", "Ru 0.000 3.449 -2.439", "Ru 2.112 0.001 -3.658", "Ru 2.112 3.449 1.218"]}, "run_times": ["r²SCAN relaxation of the perfect crystal, in the DFT code (2 atoms): 15 s on 8 vCPUs (AMD EPYC).", "a search of a boundary's structures on the learned potential PET-MAD (40 atoms): 31 s on 16 vCPUs (Intel Xeon).", "r²SCAN relaxation of a fault, with single points of it and of the perfect crystal, in the DFT code (40 atoms): 887 s on 16 vCPUs (AMD EPYC).", "a search of a guest's sites and forms on the learned potential PET-MAD (160 atoms): 47 s on 16 vCPUs (Intel Xeon).", "r²SCAN runs of the wide cell without a guest, in the DFT code, 2 runs (160 atoms): 245 to 278 s each on 16 vCPUs (AMD EPYC, Intel Xeon 6975P-C).", "r²SCAN relaxation and single point of a guest at one site, in the DFT code, 5 runs (160 atoms): 1,794 to 2,648 s each on 16 vCPUs (Intel Xeon).", "PBEsol search for the perfect crystal's volume, in the DFT code (2 atoms): 6 s on 8 vCPUs (AMD EPYC).", "PBEsol single points on r²SCAN's structures, in the DFT code, 4 runs (160 atoms): 676 to 1,004 s each on 16 vCPUs (AMD EPYC 9755, Intel Xeon 6975P-C).", "RPBE search for the perfect crystal's volume, in the DFT code (2 atoms): 9 s on 8 vCPUs (AMD EPYC).", "RPBE single points on r²SCAN's structures, in the DFT code, 4 runs (160 atoms): 596 to 1,007 s each on 16 vCPUs (AMD EPYC 9755, Intel Xeon 6975P-C)."]}